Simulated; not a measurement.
{"reaction": "Ir(CH2CHCHCH2)Cp + HI → Ir(CH2CHCHCH2)I + CpH", "what": "Protolysis in the gas: the I of HI takes the place of Cp on Ir, and that leaves with its H.", "abbreviations": {"CpH": "cyclopentadiene, C5H6", "Cp": "cyclopentadienyl, C5H5", "CH2CHCHCH2": "butadiene"}, "about": "One reaction of two uncharged molecules in the gas. The first is a precursor for atomic layer or chemical vapour deposition, a fragment of one or the product of its earlier exchanges, and the other a co-reactant, etchant, by-product or radical that it may meet. Such reactions run where doses overlap, and are only analogues of those on a surface. The reaction was listed by rule, so the same pair may react faster in another way, and its molecules may never have been made. Each is taken as a monomer, though some, such as BH3 and many of Al's, dimerise. Formulas show which atoms are joined, and no multiple bonds.", "method": {"program": "PySCF 2.15.1, in Gaussian basis sets with density fitting. Elements beyond Kr have scalar-relativistic core potentials, and lighter ones no relativity.", "search": "The learned potential OrbMol-v2 searched each molecule's shapes, conformers and spins. It sought the path from random guesses with the bonds half made, and by drawing the free molecules together, and followed each saddle down on both sides. Isomers of one complex are taken to interconvert freely.", "structures": "The lowest few forms of each molecule and the lowest path's saddles were relaxed in ωB97X-D3(BJ), in def2-TZVP with def2-SVP on C and H. So were that path's intermediates, and the reactants' complex and the deepest one where the potential binds them by over 34 kJ/mol, in one whole spin. That functional also gave the harmonic vibrations (by finite differences), the dipoles, the Mayer bond orders and the Hirshfeld charges, whose free atoms are spherical, spin-restricted Hartree–Fock ones.", "energies": "Single points on those structures in def2-TZVPD, with no counterpoise correction. ωB97M-V is the main method, and each molecule has the spin that is lowest in it. Open shells are unrestricted, and so is a singlet saddle, pair's complex or molecule with a partly filled d shell, where ωB97X-D3(BJ) finds that lower. Those states were tested for stability only in that functional, from which the others start. The d⁰ molecules of Cr, Ru and Os were tested too, unless a doubt says otherwise, but are taken as open shells only where all four functionals prefer that by 8 kJ/mol or more, since exact exchange favours it. Other singlet molecules are restricted and untested. r²SCAN has no exact exchange, and usually puts barriers too low. Spin–orbit coupling is left out, but for the levels of free O, OH and halogen atoms, which are from separate first-order PBE0 runs in our DFT code.", "CCSD(T)": "On restricted Hartree–Fock orbitals with a frozen core, in def2-TZVPP, plus MP2's change on going to def2-QZVPP. It isn't extrapolated to a complete basis. Transition metals' outer s and p shells, and the d shells of Ga to Br and In to I, are correlated in these valence bases with no counterpoise correction, which overbinds their saddles and complexes (by up to 26 kJ/mol, or 39%, in a few tests in MP2).", "thermal_terms": "Ideal gases at 1 bar, of rigid rotors with unscaled harmonic vibrations, each in one conformer. The entropy of modes under about 100 cm⁻¹ is damped by Grimme's formula. All the methods share these terms.", "rates": "Transition-state theory from the free reactants over each saddle, with Eckart's tunnelling. That is in series with their meeting, as hard spheres 5 Å across, and with the products' parting, by detailed balance with such a meeting (or for a single product, with its falling apart at kT/h). They're forward rates, in the limit of high pressure, with any complex in a steady state. An error of 10 kJ/mol changes one eightfold at 300 °C. The shared entropies' error can be tenfold too, and isn't in the spread."}, "known_errors": ["Against measurements on small molecules, ωB97M-V missed three of our five marks. Its reaction enthalpies are off by 7 kJ/mol on average (8%) in 27 cases with no transition metal, which passed, and by 20 (24%) in 14 with one, which missed. Its 16 rates of abstraction are off threefold on average, which passed. Its 12 other rates are off twentyfold, and their changes between like cases by 106%, which missed. The worst are its only two of transition metals: Ti(NMe2)4 with NH3 is ten million times too slow, for no known reason, and Fe(CO)4 with H2, which changes spin, 20,000 times too fast. Its 20 activation energies are off by 7 kJ/mol (42%), which missed. In that order CCSD(T), which lacks that Ti case, is off by 6%, 16%, elevenfold, eightfold and 21%. Four more cases have no calculated rate. Nearly all the rates are of silanes and germanes, and none is of Mo, W, Ru, Rh or Ir, nor of an exchange between centres, a silylation, an addition to an oxo or a transfer of O.", "In 47 random cases with a rate, most of them small, a separate search from other random starts gave one over ten times higher in 1 (2%), by 300,000 times, and over ten times lower in 2.", "DFT refines only the potential's lowest saddle for a stage, unless that fails. "], "molecules": {"Ir(CH2CHCHCH2)Cp": {"spin": "singlet", "reacting_bonds": ["Ir–C 2.19 Å, order 0.49; summed over that group's 5 donor atoms, 2.16"], "charges_e": ["Ir +0.15"], "dipole_D": 1.31, "symmetry_number": 1}, "HI": {"spin": "singlet", "reacting_bonds": ["H–I 1.61 Å, order 0.99"], "dipole_D": 0.51, "symmetry_number": 1}, "Ir(CH2CHCHCH2)I": {"spin": "singlet", "reacting_bonds": ["Ir–I 2.52 Å, order 1.02"], "charges_e": ["Ir +0.11"], "dipole_D": 4.28, "symmetry_number": 1}, "CpH": {"spin": "singlet", "reacting_bonds": ["H–C 1.11 Å, order 0.92"], "dipole_D": 0.49, "symmetry_number": 2}}, "reaction_enthalpy_at_298_K_kJ_mol": {"ωB97M-V": 91.9, "PW6B95-D3(BJ)": 84.1, "PBE0-D3(BJ)": 82.2, "r²SCAN-D4": 73.2, "CCSD(T)": 87.6, "range": "18.7 kJ/mol, 22% of their mean size", "signs": "agree"}, "of_which_zero_point_kJ_mol": 8.5, "reaction_entropy_at_298_K_J_mol_K": 47.3, "ωB97M-V_reaction_free_energy_at_1_bar_kJ_mol": {"100 °C": 74.4, "200 °C": 70.3, "300 °C": 66.4, "400 °C": 62.7}, "paths": [{"whole_spin": "singlet", "tries": 248, "path": "The lowest found. A lower one may exist.", "stages": [{"saddle_between": "the reactants' complex and the products' complex, by descents on the potential, whose saddle is like this one", "imaginary_mode_cm-1": "227i", "enthalpy_over_the_free_reactants_at_298_K_kJ_mol": {"ωB97M-V": 102.7, "PW6B95-D3(BJ)": 94.3, "PBE0-D3(BJ)": 86.9, "r²SCAN-D4": 79.5, "range": "23.2 kJ/mol, 26% of their mean size", "signs": "agree"}, "of_which_zero_point_kJ_mol": 10.2, "entropy_at_298_K_J_mol_K": -140.5, "parting": ["Ir–C 2.20 Å, order 0.44; summed over that group's 5 donor atoms, 1.87", "H–I 2.43 Å, order 0.23"], "forming": ["Ir–I 3.90 Å, order 0.12", "H–C 1.16 Å, order 0.74"], "charge_on_the_first_reactants_atoms_e": 0.59, "structure_Å": "Ir 0.00 0.00 0.00; C 1.73 -1.27 0.04; H 1.94 -1.82 0.97; H 1.72 -1.87 -0.88; C 2.15 0.09 0.03; H 2.61 0.53 0.92; C 1.60 0.96 -0.97; H 1.77 2.04 -0.92; C 0.71 0.33 -1.92; H 0.13 0.99 -2.57; H 1.02 -0.60 -2.41; C -1.75 1.26 0.64; H -1.72 2.35 0.68; C -2.09 0.50 -0.49; H -2.35 0.88 -1.47; C -2.03 -0.92 -0.13; H -2.25 -1.75 -0.80; C -1.63 -1.00 1.20; H -1.46 -1.92 1.77; C -1.53 0.37 1.81; H -2.12 0.54 2.73; I 1.52 0.08 3.59; H -0.46 0.50 2.24"}], "lowest_complexes_found": [{"what": "the products' complex", "enthalpy_over_the_free_reactants_at_298_K_kJ_mol": {"ωB97M-V": -59.5, "PW6B95-D3(BJ)": -57.2, "PBE0-D3(BJ)": -70.0, "r²SCAN-D4": -67.6, "range": "12.8 kJ/mol, 20% of their mean size", "signs": "agree"}, "entropy_at_298_K_J_mol_K": -157.9, "parting": ["Ir–C 2.14 Å, order 0.50; summed over that group's 5 donor atoms, 2.29", "H–I 2.82 Å, order 0.00"], "forming": ["Ir–I 2.66 Å, order 0.76", "H–C 1.10 Å, order 0.95"], "charge_on_the_first_reactants_atoms_e": 0.22}]}], "rates": {"°C": [100, 200, 300, 400], "log10_rate_constant_cm3_per_molecule_and_s": {"ωB97M-V": [-28.2, -25.1, -23.0, -21.6], "PW6B95-D3(BJ)": [-27.0, -24.1, -22.3, -20.9], "PBE0-D3(BJ)": [-26.0, -23.3, -21.6, -20.3], "r²SCAN-D4": [-24.9, -22.5, -20.9, -19.8], "range": [3.3, 2.6, 2.1, 1.8]}, "ωB97M-V_log10_chance_per_collision": [-18.6, -15.5, -13.5, -12.1], "ωB97M-V_limited_at_300_°C_by": "a saddle", "ωB97M-V_tunnelling_factor_at_the_highest_saddle": [1.0, 1.0, 1.0, 1.0]}, "run_times": ["search over shapes, conformers and spins, with the learned potential OrbMol-v2, 4 runs (2 to 21 atoms): 7 to 171 s each on 4 vCPUs (AMD EPYC, Intel Xeon).", "ωB97X-D3(BJ) relaxations and vibrations, and single points in four functionals, in PySCF, 2 runs (12 to 21 atoms): 457 to 1,372 s each on 8 vCPUs (AMD EPYC, Intel Xeon).", "ωB97X-D3(BJ) relaxations and vibrations, and single points in four functionals, in PySCF, 2 runs (2 to 11 atoms): 11 to 154 s each on 4 vCPUs (AMD EPYC).", "search for a reaction's path, with the learned potential OrbMol-v2, 2 runs (23 atoms): 1,089 to 1,505 s each on 16 vCPUs (AMD EPYC, Intel Xeon).", "ωB97X-D3(BJ) saddle search and vibrations, and single points in four functionals, in PySCF (23 atoms): 2,660 s on 8 vCPUs (AMD EPYC).", "ωB97X-D3(BJ) relaxation of a complex, its vibrations, and single points in four functionals, in PySCF (23 atoms): 3,173 s on 8 vCPUs (AMD EPYC).", "CCSD(T) in a triple-zeta basis, and MP2 in that and a quadruple-zeta one, in PySCF (21 atoms): 8,055 s on 32 vCPUs (Intel Xeon).", "CCSD(T) in a triple-zeta basis, and MP2 in that and a quadruple-zeta one, in PySCF (2 atoms): 5 s on 4 vCPUs (AMD EPYC).", "CCSD(T) in a triple-zeta basis, and MP2 in that and a quadruple-zeta one, in PySCF (12 atoms): 1,717 s on 16 vCPUs (AMD EPYC).", "CCSD(T) in a triple-zeta basis, and MP2 in that and a quadruple-zeta one, in PySCF (11 atoms): 295 s on 8 vCPUs (AMD EPYC)."]}